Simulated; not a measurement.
{"property": "segregation of a dopant, solute or vacancy to a planar fault", "host": "CdTe", "host_structure": "zinc-blende", "fault": "intrinsic stacking fault on (1 1 1)", "guest": "Hg on a site of Cd, neutral", "series": ["Guests on sites of Cd at the intrinsic stacking fault on (1 1 1) in zinc-blende CdTe"], "definition": "A segregation energy is that of the cell with the guest at a site, less that with it at the reference, 8.1 Å from the fault's middle. A negative one means that the fault binds the guest. The record is for this charge alone, which needn't be the stable one.", "method": "r²SCAN, with plane waves and PAW, in a fixed periodic cell of 120 sites, in which the faults lie 19 Å apart and the guest 16.1 Å from its images. The learned potential PET-MAD, which knows no charge, relaxed 20 starts, with the guest or its neighbours pushed off each site. r²SCAN relaxed every atom, from each ideal site, shaken and without symmetry. The plane waves faded out smoothly about a cutoff of 390 eV, with Gaussian smearing of 0.01 eV, and energies are taken to zero width. The k-mesh was 2×2×1, shifted off Γ. The DFT code's search for lower electronic states ran on each final structure, and included magnetic ones. HSE06 and PBEsol repeated the main sites as single points on r²SCAN's structures, at 330 and 330 eV. The structures were scaled by 0.990 for PBEsol, which brings the pure host to that functional's own volume. There is no spin–orbit coupling, and no vibration or temperature. Neighbours are listed out to 3.46 Å, or to 1.22 times the nearest one's distance if that is more.", "known_errors": "No segregation energy has been checked against a measurement. Wider or longer cells moved ten guests' energies by 0.003 eV (3%) on average, and at most by 0.019. A search with about three times the starts, and harder shakes, changed one of 32 cases drawn at random by over 0.01 eV: an interstitial H, by 0.08. None of those guests had a lone pair.", "segregation_energy_on_the_site_nearest_the_fault's_middle_eV": {"r2SCAN": 0.005, "HSE06": 0.006, "PBEsol": 0.006}, "agreement": "Every method is within 0.01 of zero.", "lowest_site_near_the_fault": {"height_ang": -3.32, "segregation_energy_eV": {"r2SCAN": 0.002, "HSE06": 0.002, "PBEsol": 0.002}}, "sites": [{"height_ang": 0.48, "segregation_energy_eV": {"r2SCAN": 0.005, "HSE06": 0.006, "PBEsol": 0.006}, "r2SCAN": {"without_the_guest": {"stacking": "hexagonal", "neighbours_ang": "4 Te at 2.842", "bader_charge_e": 0.63}, "neighbours_ang": "4 Te at 2.849", "move_off_the_site_ang": 0.01, "bader_charge_e": 0.21, "gap_on_a_mesh_that_misses_the_band_edges_eV": 2.1}}, {"height_ang": -3.32, "segregation_energy_eV": {"r2SCAN": 0.002, "HSE06": 0.002, "PBEsol": 0.002}, "r2SCAN": {"without_the_guest": {"stacking": "hexagonal", "neighbours_ang": "4 Te at 2.842", "bader_charge_e": 0.62}, "neighbours_ang": "3 Te at 2.849, 1 Te at 2.854", "move_off_the_site_ang": 0.0, "bader_charge_e": 0.21, "gap_on_a_mesh_that_misses_the_band_edges_eV": 2.07}}, {"height_ang": 4.27, "segregation_energy_eV": {"r2SCAN": 0.003}, "r2SCAN": {"without_the_guest": {"stacking": "cubic", "neighbours_ang": "4 Te at 2.840", "bader_charge_e": 0.62}, "neighbours_ang": "3 Te at 2.847, 1 Te at 2.849", "move_off_the_site_ang": 0.01, "bader_charge_e": 0.21, "gap_on_a_mesh_that_misses_the_band_edges_eV": 2.1}}, {"height_ang": -7.11, "segregation_energy_eV": {"r2SCAN": -0.002}, "r2SCAN": {"without_the_guest": {"stacking": "cubic", "neighbours_ang": "4 Te at 2.839", "bader_charge_e": 0.62}, "neighbours_ang": "4 Te at 2.848", "move_off_the_site_ang": 0.0, "bader_charge_e": 0.2, "gap_on_a_mesh_that_misses_the_band_edges_eV": 2.06}}, {"height_ang": 8.05, "role": "the reference", "stands_at_eV": 0.0, "r2SCAN": {"without_the_guest": {"stacking": "cubic", "neighbours_ang": "4 Te at 2.839", "bader_charge_e": 0.62}, "neighbours_ang": "4 Te at 2.848", "move_off_the_site_ang": 0.0, "bader_charge_e": 0.2, "gap_on_a_mesh_that_misses_the_band_edges_eV": 2.07}}], "change_in_the_fault's_energy_for_each_percent_of_those_sites_mJ_per_m2": {"about": "It's an estimate for dilute guests spread at random, with no segregation. One part sums the energies on the 3 atomic planes of Cd nearest the fault, and is uncertain by about 0.1, from the reference alone. The other is from the fault's own stress, as each per cent changes the lattice by +0.002%, taken as alike along all axes.", "r2SCAN": 0.1, "its_parts": {"from_the_sites": 0.1, "from_the_lattice": 0.0}}, "relaxation_volume_at_the_reference_from_the_cell's_pressure_r2SCAN_ang3": 0.5, "clean_fault_r2SCAN": {"energy_mJ_per_m2": 9.3, "expansion_along_the_normal_ang": 0.017, "volume_for_each_site_ang3": 35.28}, "perfect_crystal_r2SCAN": {"space_group": "F-43m (216)", "unstrained_cell_to_which_the_indices_refer": {"a_ang": 6.558, "b_ang": 6.558, "c_ang": 6.558, "alpha": 90.0, "beta": 90.0, "gamma": 90.0}, "bulk_modulus_at_fixed_shape_and_sites_GPa": 40, "unstrained_gap_eV": 1.17}, "structures_r2SCAN": {"about": "The atoms are those nearest the guest, in Å from it, with z along the fault's normal.", "cell_ang": [[13.911, -8.031, 0.0], [0.0, 16.063, 0.0], [0.0, 0.0, 18.946]], "at_a_height_of_0.48_ang": ["Hg 0.000 0.000 0.000", "Te 0.000 0.000 2.848", "Te -2.323 -1.341 -0.964", "Te 0.000 2.682 -0.964", "Te 2.323 -1.341 -0.964", "Cd -2.323 -1.340 3.780", "Cd 0.000 2.682 3.780", "Cd 2.322 -1.340 3.780", "Cd 4.636 0.002 -0.011", "Cd 2.317 -4.016 -0.011", "Cd 2.319 4.015 -0.011", "Cd -2.317 -4.016 -0.011", "Cd -4.637 0.001 -0.011", "Cd -2.320 4.015 -0.011", "Cd -2.317 -1.338 -3.809", "Cd 0.000 2.676 -3.809", "Cd 2.317 -1.338 -3.809", "Te 0.000 0.000 -4.757"], "at_the_reference": ["Hg 0.000 0.000 0.000", "Te 2.325 1.342 -0.949", "Te -2.325 1.342 -0.949", "Te 0.000 0.000 2.848", "Te 0.000 -2.685 -0.949", "Cd -2.320 -1.340 3.784", "Cd 0.000 2.679 3.784", "Cd 2.321 -1.340 3.784", "Cd -4.637 -0.002 0.001", "Cd -2.317 4.017 0.001", "Cd 2.317 1.338 -3.788", "Cd 2.318 4.017 0.001", "Cd 4.638 -0.002 0.001", "Cd -2.320 -4.016 0.000", "Cd 0.000 -2.676 -3.788", "Cd 2.320 -4.016 0.001", "Cd -2.317 1.338 -3.788"]}, "run_times": ["r²SCAN relaxation of the perfect crystal, in the DFT code (2 atoms): 9 s on 8 vCPUs (AMD EPYC).", "r²SCAN relaxation of a fault, with single points of it and of the perfect crystal, in the DFT code (10 atoms): 30 s on 16 vCPUs (AMD EPYC).", "a search of a guest's sites and forms on the learned potential PET-MAD (120 atoms): 55 s on 16 vCPUs (AMD EPYC).", "r²SCAN runs of the wide cell without a guest, in the DFT code, 2 runs (120 atoms): 52 to 125 s each on 16 vCPUs (AMD EPYC, AMD EPYC 9755).", "r²SCAN relaxation and single point of a guest at one site, in the DFT code, 5 runs (120 atoms): 267 to 567 s each on 16 vCPUs (AMD EPYC, Intel Xeon).", "HSE06 single points on r²SCAN's structures, in the DFT code (120 atoms): 65 s on one H100.", "PBEsol search for the perfect crystal's volume, in the DFT code (2 atoms): 4 s on 8 vCPUs (AMD EPYC).", "PBEsol single points on r²SCAN's structures, in the DFT code, 3 runs (120 atoms): 105 to 264 s each on 16 vCPUs (AMD EPYC, Intel Xeon)."]}